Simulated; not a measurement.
{"series": "Local modes of N_Se–v_Se in zinc-blende ZnSe, by charge", "what_changes": "the charge", "about": "These values are gathered from the members' own records, and the series may have further members that aren't given here. A pair of members is compared in the methods that have both. The methods disagree on it if two put it in opposite orders, each by more than any stated margin, and it's otherwise too close to tell if one is within that margin. Signs are counted likewise. A percentage is null where the mean size is within the margin. Agreement between methods doesn't show that they're right.", "quantities": [{"quantity": "the harmonic wavenumber of the highest local vibrational mode of the defect's light atoms and their neighbours, in cm⁻¹", "methods_and_checks": ["Plane-wave PAW DFT in VASP, by finite displacements, in cells of 64 to 224 sites. Each method relaxes the defect itself, on one fixed lattice. A mode counts as local only outside the host's phonon bands, so a defect with none may still vibrate faster than one whose mode lies in a gap between them. Another method's value is for the mode that is highest in r²SCAN, though it may not be that method's own highest. It's r²SCAN's value times their ratio, which may be from a smaller cell or fewer k-points. A small v is a vacancy. For modes of heavier atoms, r²SCAN passed a check against 45 measured lines in semiconductors, with none in an oxide. It found no mode for one. Its harmonic values of the rest were 2.0% off on average and 9% at worst, and its changes between defects in one host were 8% off, with the right sign in 269 of the 270 that were over 3%. HSE06 was about 2% off, and PBEsol and RPBE 3 to 4% too low."], "members": [{"member": "-1", "note": "In r²SCAN it lies 139% above the host's phonon bands. The light atom with the largest share is N (91%), which is nearest to Zn at 1.92 Å and Zn at 1.98 Å. Its form may be metastable in r²SCAN.", "r²SCAN": 595.0, "HSE06": 601.0, "PBEsol": 581.0, "RPBE": 578.0}, {"member": "+1", "note": "In r²SCAN it lies 145% above the host's phonon bands. The light atom with the largest share is N (91%), which is nearest to Zn at 1.91 Å and Zn at 1.96 Å. Its form may be metastable in r²SCAN.", "r²SCAN": 609.0, "HSE06": 614.0, "PBEsol": 591.0, "RPBE": 594.0}], "agreement": {"margin": 10.0, "all methods": {"on_each_member's_sign": {"agree": 2, "disagree": 0}, "on_each_pair's_order": {"agree": 0, "disagree": 0, "too_close_to_tell": 1}}, "HSE06 against r²SCAN": {"on_each_member's_sign": {"agree": 2, "disagree": 0}, "on_each_pair's_order": {"agree": 1, "disagree": 0}, "mean_difference": 5.5, "mean_absolute_difference_as_percent_of_the_mean_size": 0.9, "mean_absolute_difference_in_changes_between_members_as_percent_of_their_mean_size": 7.1}, "PBEsol against r²SCAN": {"on_each_member's_sign": {"agree": 2, "disagree": 0}, "on_each_pair's_order": {"agree": 0, "disagree": 0, "too_close_to_tell": 1}, "mean_difference": -16.0, "mean_absolute_difference_as_percent_of_the_mean_size": 2.7, "mean_absolute_difference_in_changes_between_members_as_percent_of_their_mean_size": 28.6}, "RPBE against r²SCAN": {"on_each_member's_sign": {"agree": 2, "disagree": 0}, "on_each_pair's_order": {"agree": 1, "disagree": 0}, "mean_difference": -16.0, "mean_absolute_difference_as_percent_of_the_mean_size": 2.7, "mean_absolute_difference_in_changes_between_members_as_percent_of_their_mean_size": 14.3}}}]}